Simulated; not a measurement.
{"material": "F-43m InSb(110) on P6₃mc CdSe(10-10)", "family": "junctions of semiconductors and insulators", "design": {"substrate": "CdSe", "film": "InSb", "fit": 1}, "method": "One abrupt interface between two stoichiometric slabs in vacuum, at 0 K, with the film strained to the substrate. Indices are on the axes of each space group's standard setting. Each crystal was relaxed beforehand in r²SCAN+rVV10 in VASP. The learned potential PET-MAD ranked its faces and endings, and with D3 chose the arrangement, and but for magnetic metals and some other magnets set the film's thinning and inner displacements and each slab's far face, which DFT holds as they are. r²SCAN+rVV10 in our DFT code (PAW, 480 eV, dipole correction) relaxed up to 6 Å on each side of the interface, and the same atoms of each slab alone, for up to three pairs of endings. The values are those of the pair with the highest work of separation less the cost of its two cuts, which is the potential's less what the bare slabs gain in DFT. Band edges are those of the unstrained bulk crystals in HSE06, plus any spin–orbit shift from r²SCAN in VASP, lined up by the atoms' potentials in each slab's middle, and followed to the interface along any field there.", "check_against_measurements": {"summary": "The valence offsets were compared with published measurements on 103 pairs, whatever face was measured, and the conduction offsets on 40, many of them derived from measured gaps. They were 0.91 and 0.93 eV off (root mean square). Half of the valence offsets were within 0.38 eV, but 19 missed by over 1 eV, and the worst by 3.9 eV. Sorted afterwards, those with a face that is said to be made neutral by a partly filled plane, or with a warning of a field, did no better than predicting no change, and those with a gap of over 6 eV were about 1.2 eV off. The work and the dipole are unchecked. About a fifth of the library was added after this comparison: most of its magnets, ordered alloys and semimetals, every crystal of over 24 atoms, and those with Pr, Nd or a noble gas.", "properties": {"valence offset": {"bar": "missed, with a mean error in a change of 0.92 eV, against a bar of 0.35 and 1.76 for predicting no change", "least_change_taken_as_resolved": "0.95 eV"}, "conduction offset": {"bar": "missed, with a mean error in a change of 0.70 eV, against a bar of 0.35 and 1.42 for predicting no change", "least_change_taken_as_resolved": "0.95 eV"}}}, "known_limit": "Our DFT code often warns that a k-mesh, which is shifted off Γ, lacks the crystal's symmetry. For 107 bulk crystals with that warning, the HSE06 gaps were within 0.1 eV of VASP's. Its effect on the slabs is untested.", "warnings": ["Nothing tests how far the two crystals would react in time, or whether this interface could be grown. Other faces, endings or oxygen contents can give very different values."], "caution": "Some of these results are doubtful; see the notes after them.", "substrate": {"formula": "CdSe", "space_group": "P6_3mc", "lattice_lengths_A": [4.328, 4.328, 7.049], "face": "(10-10)", "cells_in_the_ending": 1, "outer_planes_before_relaxing": "CdSe, CdSe at 1.2 Å", "on_the_relaxed_bare_face": "each element's outermost atom lies at a depth of 0.0 Å for Se and 0.8 Å for Cd", "hse06_gap_eV": 1.46, "r2scan_rvv10_gap_without_spin_orbit_coupling_eV": 1.08, "spin_orbit_coupling_included": true, "bare_ionisation_energy_eV": 6.23, "bare_electron_affinity_eV": 4.77}, "film": {"formula": "InSb", "space_group": "F-43m", "lattice_lengths_A": [6.528, 6.528, 6.528], "face": "(110)", "cells_in_the_ending": 1, "outer_planes_before_relaxing": "InSb, InSb at 2.3 Å", "on_the_relaxed_bare_face": "each element's outermost atom lies at a depth of 0.0 Å for Sb and 0.8 Å for In", "note": "The lattice lengths are the unstrained crystal's, and the bare levels the strained film's.", "hse06_gap_eV": 0.09, "r2scan_rvv10_gap_without_spin_orbit_coupling_eV": 0.09, "spin_orbit_coupling_included": true, "bare_ionisation_energy_eV": 4.61, "bare_electron_affinity_eV": 4.52}, "fit": "5 cells of InSb(110) on 5 of CdSe(10-10), with [1-1-2] along [1-21-3], in 152.5 Å² and 220 atoms; the film is strained by +3.6% and −2.2% in the plane and −0.7% along its normal", "values": {"valence_offset_eV": 1.25, "conduction_offset_eV": -0.11, "work_of_separation_J_per_m2": 0.34, "shortest_distance_across_A": 2.67, "interface_dipole_eV": -0.36, "alignment": "between types I and II, as the two conduction edges are nearly level"}, "standard_errors": {}, "definitions": {"valence_offset_eV": "The film's valence edge less the substrate's.", "conduction_offset_eV": "The film's conduction edge less the substrate's.", "work_of_separation_J_per_m2": "The energy to part the interface into two relaxed slabs, with the film still strained.", "shortest_distance_across_A": "The shortest distance between an atom of the substrate and one of the film.", "interface_dipole_eV": "How far joining raises the film's levels against the substrate's, from where a common vacuum level puts them."}, "search": ["the learned potential PET-MAD, with D3's dispersion, relaxed 32 placings, and has a work of separation of 0.37 J/m² for this one", "CdSe ends, before relaxing and in one cell of its face, in CdSe, CdSe at 1.2 Å", "InSb ends, before relaxing and in one cell of its face, in InSb, InSb at 2.3 Å"], "other_endings": [], "bonding": "shortest distance across 2.67 Å (Sb–Se, the film's atom first); contacts within 1.17 times their covalent radii and 0.7 Å of both atoms' shortest: Sb–Se 1.3 per nm² at 2.67–2.69 Å, In–Se 2.0 per nm² at 2.67–2.80 Å, In–Cd 1.3 per nm² at 2.73–2.78 Å, Sb–Cd 2.0 per nm² at 2.81–3.02 Å", "structure": {"cell_A": [[4.328, 7.049, 0.0], [-17.314, 7.049, 0.0], [0.0, 0.0, 57.6]], "symbols": "Cd Se Cd Se Cd Se Cd Se Cd Se Cd Se Cd Se Cd Se Cd Se Cd Se Cd Se Cd Se Cd Se Cd Se Cd Se Cd Se Cd Se Cd Se Cd Se Cd Se Cd Se Cd Se Cd Se Cd Se Cd Se Cd Se Cd Se Cd Se Cd Se Cd Se Cd Se Cd Se Cd Se Cd Se Cd Se Cd Se Cd Se Cd Se Cd Se Cd Se Cd Se Cd Se Cd Se Cd Se Cd Se Cd Se Cd Se Cd Se Cd Se Cd Se Cd Se Cd Se Cd Se Cd Se Cd Se Cd Se Cd Se Cd Se Cd Se Cd Se In Sb In Sb In Sb In Sb In Sb In Sb In Sb In Sb In Sb In Sb In Sb In Sb In Sb In Sb In Sb In Sb In Sb In Sb In Sb In Sb In Sb In Sb In Sb In Sb In Sb In Sb In Sb In Sb In Sb In Sb In Sb In Sb In Sb In Sb In Sb In Sb In Sb In Sb In Sb In Sb In Sb In Sb In Sb In Sb In Sb In Sb In Sb In Sb In Sb In Sb", "substrate_atoms": 120, "positions_from_the_learned_potential_A": [[-15.15, 6.54, 7.93], [-10.82, 11.2, 7.09], [-12.99, 10.57, 8.44], [-12.98, 7.85, 8.56], [-12.98, 7.0, 11.08], [-8.66, 11.4, 10.99], [-10.82, 10.57, 12.27], [-10.82, 7.92, 12.27], [-15.15, 7.05, 14.77], [-10.82, 11.44, 14.77], [-12.99, 10.57, 16.02], [-12.99, 7.92, 16.02], [-12.99, 7.05, 18.52], [-8.66, 11.44, 18.52], [-10.82, 10.57, 19.77], [-10.82, 7.92, 19.77], [-15.15, 7.05, 22.27], [-10.82, 11.44, 22.27], [-13.0, 10.54, 23.48], [-12.96, 7.87, 23.61], [-12.98, 6.71, 26.03], [-8.67, 11.16, 26.07], [-11.06, 10.48, 27.05], [-10.8, 7.77, 27.35], [-10.82, 6.54, 7.93], [-6.49, 11.2, 7.09], [-8.66, 10.57, 8.44], [-8.66, 7.85, 8.56], [-8.66, 7.0, 11.08], [-8.66, 4.35, 10.99], [-6.49, 10.57, 12.27], [-6.49, 7.92, 12.27], [-10.82, 7.05, 14.77], [-6.49, 11.44, 14.77], [-8.66, 10.57, 16.02], [-8.66, 7.92, 16.02], [-8.66, 7.05, 18.52], [-8.66, 4.39, 18.52], [-6.49, 10.57, 19.77], [-6.49, 7.92, 19.77], [-10.82, 7.05, 22.27], [-6.49, 11.44, 22.27], [-8.65, 10.58, 23.5], [-8.65, 7.91, 23.53], [-8.64, 6.93, 25.95], [-9.13, 4.3, 25.94], [-6.61, 10.16, 27.88], [-6.52, 7.38, 27.5], [-6.49, 6.54, 7.93], [-6.49, 4.15, 7.09], [-4.33, 10.57, 8.44], [-4.33, 7.85, 8.56], [-4.33, 7.0, 11.08], [-4.33, 4.35, 10.99], [-6.49, 3.52, 12.27], [-2.16, 7.92, 12.27], [-6.49, 7.05, 14.77], [-6.49, 4.39, 14.77], [-4.33, 10.57, 16.02], [-4.33, 7.92, 16.02], [-4.33, 7.05, 18.52], [-4.33, 4.39, 18.52], [-6.49, 3.52, 19.77], [-2.16, 7.92, 19.77], [-6.49, 7.05, 22.27], [-6.49, 4.39, 22.27], [-4.34, 10.54, 23.45], [-4.33, 7.9, 23.55], [-4.27, 7.07, 26.08], [-4.41, 4.43, 25.94], [-6.77, 3.66, 26.76], [-1.95, 8.12, 26.97], [2.17, 6.54, 7.93], [2.16, 4.15, 7.09], [0.0, 3.52, 8.44], [0.0, 0.8, 8.56], [-12.98, 14.05, 11.08], [-12.99, 11.4, 10.99], [-15.15, 10.57, 12.27], [-15.15, 7.92, 12.27], [2.16, 7.05, 14.77], [2.16, 4.39, 14.77], [0.0, 3.52, 16.02], [0.0, 0.87, 16.02], [-12.99, 14.1, 18.52], [-12.99, 11.44, 18.52], [-15.15, 10.57, 19.77], [-15.15, 7.92, 19.77], [2.16, 7.05, 22.27], [2.16, 4.39, 22.27], [0.0, 3.54, 23.48], [0.01, 0.89, 23.53], [-17.18, 7.21, 26.06], [-13.15, 11.59, 25.91], [2.19, 3.73, 27.48], [-14.94, 8.01, 27.27], [-2.16, 6.54, 7.93], [-2.16, 4.15, 7.09], [-4.33, 3.52, 8.44], [0.0, 7.85, 8.56], [0.0, 7.0, 11.08], [-0.0, 4.35, 10.99], [-2.16, 3.52, 12.27], [2.16, 7.92, 12.27], [-2.16, 7.05, 14.77], [-2.16, 4.39, 14.77], [-4.33, 3.52, 16.02], [0.0, 7.92, 16.02], [-0.0, 7.05, 18.52], [-0.0, 4.39, 18.52], [-2.16, 3.52, 19.77], [2.16, 7.92, 19.77], [-2.16, 7.05, 22.27], [-2.16, 4.39, 22.27], [-4.32, 3.5, 23.46], [0.04, 7.91, 23.55], [0.26, 7.02, 26.05], [-0.0, 4.43, 25.95], [-2.24, 3.92, 27.35], [-1.91, 1.18, 27.51], [1.98, 7.76, 49.69], [-4.5, 2.29, 50.51], [0.29, 4.44, 48.04], [-0.39, 1.66, 47.95], [-1.91, 0.88, 45.69], [-4.32, 2.33, 45.69], [0.25, 4.4, 43.4], [-0.42, 1.63, 43.4], [-1.91, 0.88, 41.1], [-4.32, 2.33, 41.11], [0.25, 4.4, 38.81], [-0.42, 1.63, 38.81], [-1.91, 0.88, 36.52], [-4.32, 2.33, 36.52], [0.25, 4.4, 34.23], [-0.42, 1.63, 34.23], [2.21, 7.86, 32.07], [-4.55, 2.2, 31.78], [0.6, 4.34, 29.65], [-0.58, 1.6, 29.85], [-13.61, 10.58, 49.69], [1.56, 5.11, 50.51], [-15.29, 7.26, 48.04], [-11.64, 11.53, 47.95], [-13.17, 10.75, 45.69], [1.74, 5.15, 45.69], [-15.33, 7.22, 43.4], [-11.67, 11.49, 43.4], [-13.17, 10.75, 41.1], [1.74, 5.15, 41.11], [-15.33, 7.22, 38.81], [-11.67, 11.49, 38.81], [-13.17, 10.75, 36.52], [1.74, 5.15, 36.52], [-15.33, 7.22, 34.23], [-11.67, 11.49, 34.23], [-13.07, 10.69, 31.93], [1.85, 5.08, 32.05], [-15.58, 7.05, 29.67], [-11.44, 11.34, 29.71], [-5.82, 9.17, 49.69], [-7.97, 10.75, 50.51], [-7.5, 5.85, 48.04], [-3.85, 10.12, 47.95], [-5.37, 9.34, 45.69], [-7.78, 10.79, 45.69], [-7.54, 5.81, 43.4], [-3.88, 10.08, 43.4], [-5.37, 9.34, 41.1], [-7.78, 10.79, 41.11], [-7.54, 5.81, 38.81], [-3.88, 10.08, 38.81], [-5.37, 9.34, 36.52], [-7.78, 10.79, 36.52], [-7.54, 5.81, 34.23], [-3.88, 10.08, 34.23], [-5.27, 9.4, 31.93], [-7.61, 10.88, 32.17], [-7.52, 5.94, 29.69], [-4.09, 10.23, 29.5], [-11.88, 6.35, 49.69], [-14.02, 7.93, 50.51], [-9.23, 10.08, 48.04], [-9.91, 7.3, 47.95], [-11.43, 6.52, 45.69], [-13.84, 7.97, 45.69], [-9.27, 10.04, 43.4], [-9.94, 7.26, 43.4], [-11.43, 6.52, 41.1], [-13.84, 7.97, 41.11], [-9.27, 10.04, 38.81], [-9.94, 7.26, 38.81], [-11.43, 6.52, 36.52], [-13.84, 7.97, 36.52], [-9.27, 10.04, 34.23], [-9.94, 7.26, 34.23], [-11.5, 6.6, 31.94], [-13.94, 7.98, 31.84], [-8.78, 10.34, 29.71], [-9.82, 7.6, 29.82], [-4.08, 4.94, 49.69], [-6.23, 6.52, 50.51], [-1.44, 8.67, 48.04], [-2.12, 5.89, 47.95], [-3.64, 5.11, 45.69], [-6.05, 6.56, 45.69], [-1.48, 8.63, 43.4], [-2.15, 5.86, 43.4], [-3.64, 5.11, 41.1], [-6.05, 6.56, 41.11], [-1.48, 8.63, 38.81], [-2.15, 5.86, 38.81], [-3.64, 5.11, 36.52], [-6.05, 6.56, 36.52], [-1.48, 8.63, 34.23], [-2.15, 5.86, 34.23], [-3.65, 4.91, 31.99], [-5.95, 6.6, 31.94], [-2.06, 8.22, 29.68], [-2.04, 5.4, 29.75]], "relaxed_positions_A": [[-15.15, 6.54, 7.93], [-10.82, 11.2, 7.09], [-12.99, 10.57, 8.44], [-12.98, 7.85, 8.56], [-12.98, 7.0, 11.08], [-8.66, 11.4, 10.99], [-10.82, 10.57, 12.27], [-10.82, 7.92, 12.27], [-15.15, 7.05, 14.77], [-10.82, 11.44, 14.77], [-12.99, 10.57, 16.02], [-12.99, 7.92, 16.02], [-12.99, 7.05, 18.52], [-8.66, 11.44, 18.52], [-10.82, 10.57, 19.77], [-10.82, 7.92, 19.77], [-15.15, 7.05, 22.27], [-10.82, 11.44, 22.27], [-12.99, 10.53, 23.49], [-12.96, 7.87, 23.61], [-13.0, 6.71, 26.04], [-8.7, 11.17, 26.03], [-11.07, 10.49, 27.04], [-10.8, 7.78, 27.35], [-10.82, 6.54, 7.93], [-6.49, 11.2, 7.09], [-8.66, 10.57, 8.44], [-8.66, 7.85, 8.56], [-8.66, 7.0, 11.08], [-8.66, 4.35, 10.99], [-6.49, 10.57, 12.27], [-6.49, 7.92, 12.27], [-10.82, 7.05, 14.77], [-6.49, 11.44, 14.77], [-8.66, 10.57, 16.02], [-8.66, 7.92, 16.02], [-8.66, 7.05, 18.52], [-8.66, 4.39, 18.52], [-6.49, 10.57, 19.77], [-6.49, 7.92, 19.77], [-10.82, 7.05, 22.27], [-6.49, 11.44, 22.27], [-8.66, 10.58, 23.5], [-8.65, 7.9, 23.52], [-8.63, 6.95, 25.97], [-9.13, 4.32, 25.95], [-6.65, 10.17, 27.9], [-6.52, 7.35, 27.53], [-6.49, 6.54, 7.93], [-6.49, 4.15, 7.09], [-4.33, 10.57, 8.44], [-4.33, 7.85, 8.56], [-4.33, 7.0, 11.08], [-4.33, 4.35, 10.99], [-6.49, 3.52, 12.27], [-2.16, 7.92, 12.27], [-6.49, 7.05, 14.77], [-6.49, 4.39, 14.77], [-4.33, 10.57, 16.02], [-4.33, 7.92, 16.02], [-4.33, 7.05, 18.52], [-4.33, 4.39, 18.52], [-6.49, 3.52, 19.77], [-2.16, 7.92, 19.77], [-6.49, 7.05, 22.27], [-6.49, 4.39, 22.27], [-4.35, 10.55, 23.48], [-4.33, 7.9, 23.56], [-4.27, 7.07, 26.09], [-4.38, 4.43, 25.94], [-6.76, 3.65, 26.66], [-1.96, 8.13, 26.98], [2.17, 6.54, 7.93], [2.16, 4.15, 7.09], [0.0, 3.52, 8.44], [0.0, 0.8, 8.56], [-12.98, 14.05, 11.08], [-12.99, 11.4, 10.99], [-15.15, 10.57, 12.27], [-15.15, 7.92, 12.27], [2.16, 7.05, 14.77], [2.16, 4.39, 14.77], [0.0, 3.52, 16.02], [0.0, 0.87, 16.02], [-12.99, 14.1, 18.52], [-12.99, 11.44, 18.52], [-15.15, 10.57, 19.77], [-15.15, 7.92, 19.77], [2.16, 7.05, 22.27], [2.16, 4.39, 22.27], [0.0, 3.52, 23.47], [0.0, 0.88, 23.53], [-17.17, 7.21, 26.08], [-13.16, 11.6, 25.89], [2.19, 3.78, 27.49], [-14.94, 8.03, 27.26], [-2.16, 6.54, 7.93], [-2.16, 4.15, 7.09], [-4.33, 3.52, 8.44], [0.0, 7.85, 8.56], [0.0, 7.0, 11.08], [-0.0, 4.35, 10.99], [-2.16, 3.52, 12.27], [2.16, 7.92, 12.27], [-2.16, 7.05, 14.77], [-2.16, 4.39, 14.77], [-4.33, 3.52, 16.02], [0.0, 7.92, 16.02], [0.0, 7.05, 18.52], [0.0, 4.39, 18.52], [-2.16, 3.52, 19.77], [2.16, 7.92, 19.77], [-2.16, 7.05, 22.27], [-2.16, 4.39, 22.27], [-4.31, 3.5, 23.46], [0.04, 7.92, 23.53], [0.21, 7.0, 26.03], [-0.01, 4.42, 25.92], [-2.22, 3.89, 27.35], [-1.91, 1.17, 27.56], [1.98, 7.72, 49.72], [-4.5, 2.26, 50.54], [0.29, 4.41, 48.07], [-0.38, 1.63, 47.98], [-1.91, 0.85, 45.72], [-4.31, 2.3, 45.72], [0.25, 4.37, 43.43], [-0.42, 1.59, 43.43], [-1.91, 0.85, 41.14], [-4.31, 2.3, 41.14], [0.25, 4.37, 38.85], [-0.42, 1.59, 38.85], [-1.91, 0.85, 36.55], [-4.31, 2.3, 36.56], [0.25, 4.37, 34.26], [-0.42, 1.59, 34.26], [2.22, 7.84, 32.09], [-4.53, 2.18, 31.81], [0.65, 4.38, 29.66], [-0.57, 1.6, 29.87], [-13.6, 10.54, 49.72], [1.56, 5.07, 50.54], [-15.29, 7.23, 48.07], [-11.64, 11.5, 47.98], [-13.16, 10.71, 45.72], [1.75, 5.12, 45.72], [-15.33, 7.19, 43.43], [-11.67, 11.46, 43.43], [-13.16, 10.71, 41.14], [1.75, 5.12, 41.14], [-15.33, 7.19, 38.85], [-11.67, 11.46, 38.85], [-13.16, 10.71, 36.55], [1.75, 5.12, 36.56], [-15.33, 7.19, 34.26], [-11.67, 11.46, 34.26], [-13.04, 10.69, 31.93], [1.85, 5.05, 32.1], [-15.54, 7.07, 29.68], [-11.44, 11.35, 29.69], [-5.81, 9.13, 49.72], [-7.96, 10.71, 50.54], [-7.5, 5.82, 48.07], [-3.85, 10.09, 47.98], [-5.37, 9.3, 45.72], [-7.78, 10.76, 45.72], [-7.54, 5.78, 43.43], [-3.88, 10.05, 43.43], [-5.37, 9.3, 41.14], [-7.78, 10.76, 41.14], [-7.54, 5.78, 38.85], [-3.88, 10.05, 38.85], [-5.37, 9.3, 36.55], [-7.78, 10.76, 36.56], [-7.54, 5.78, 34.26], [-3.88, 10.05, 34.26], [-5.27, 9.39, 31.95], [-7.64, 10.84, 32.2], [-7.53, 5.91, 29.71], [-4.09, 10.21, 29.5], [-11.87, 6.31, 49.72], [-14.02, 7.89, 50.54], [-9.23, 10.05, 48.07], [-9.91, 7.27, 47.98], [-11.43, 6.48, 45.72], [-13.84, 7.94, 45.72], [-9.27, 10.01, 43.43], [-9.94, 7.23, 43.43], [-11.43, 6.48, 41.14], [-13.84, 7.94, 41.14], [-9.27, 10.01, 38.85], [-9.94, 7.23, 38.85], [-11.43, 6.48, 36.55], [-13.84, 7.94, 36.56], [-9.27, 10.01, 34.26], [-9.94, 7.23, 34.26], [-11.5, 6.56, 31.95], [-13.93, 7.98, 31.88], [-8.75, 10.36, 29.7], [-9.82, 7.6, 29.83], [-4.08, 4.9, 49.72], [-6.23, 6.48, 50.54], [-1.44, 8.64, 48.07], [-2.11, 5.86, 47.98], [-3.64, 5.07, 45.72], [-6.04, 6.53, 45.72], [-1.48, 8.6, 43.43], [-2.15, 5.82, 43.43], [-3.64, 5.07, 41.14], [-6.04, 6.53, 41.14], [-1.48, 8.6, 38.85], [-2.15, 5.82, 38.85], [-3.64, 5.07, 36.55], [-6.04, 6.53, 36.56], [-1.48, 8.6, 34.26], [-2.15, 5.82, 34.26], [-3.64, 4.9, 32.0], [-5.95, 6.58, 31.97], [-2.05, 8.22, 29.72], [-2.04, 5.4, 29.74]], "largest_force_eV_per_A": 0.063}, "notes_on_the_results": {"warnings": ["r²SCAN inverts InSb's bands, at least with spin–orbit coupling, so its shifts are those of its p and s levels at Γ, which were told apart once beforehand. Its edges are less sure for that."]}, "run_times": ["structure search with the learned potential PET-MAD and D3 (220 atoms): 264 s on 16 vCPUs (AMD EPYC).", "r²SCAN+rVV10 potentials and edges of a bulk crystal in our DFT code, 2 runs (2 to 4 atoms): 5 to 6 s each on 16 vCPUs (AMD EPYC).", "HSE06 band edges of a bulk crystal in our DFT code, 2 runs (2 to 4 atoms): 6 to 26 s each on 16 vCPUs (AMD EPYC, Intel Xeon).", "r²SCAN+rVV10 relaxation of a slab in our DFT code (220 atoms): 419 s on 60 vCPUs (AMD EPYC).", "r²SCAN+rVV10 single point of a slab in our DFT code (220 atoms): 353 s on 60 vCPUs (AMD EPYC).", "r²SCAN+rVV10 relaxation of a slab in our DFT code, 2 runs (100 to 120 atoms): 136 to 153 s each on 16 vCPUs (AMD EPYC).", "r²SCAN+rVV10 single point of a slab in our DFT code, 2 runs (100 to 120 atoms): 186 to 236 s each on 16 vCPUs (AMD EPYC, Intel Xeon).", "r²SCAN+rVV10 relaxation of a slab in our DFT code, with no result as it stopped with an error, 2 runs: 492 to 508 s each on 16 vCPUs (Intel Xeon)."]}